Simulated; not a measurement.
{"material": "P6₃/mmc La(0001) on P-3m1 HfS₂(0001)", "family": "metals on semiconductors and insulators", "design": {"substrate": "HfS2", "film": "La", "fit": 1}, "method": "One abrupt interface between two stoichiometric slabs in vacuum, at 0 K, with the film strained to the substrate. Indices are on the axes of each space group's standard setting. Each crystal was relaxed beforehand in r²SCAN+rVV10 in VASP. The learned potential PET-MAD ranked its faces and endings, and with D3 chose the arrangement, and but for magnetic metals and some other magnets set the film's thinning and inner displacements and each slab's far face, which DFT holds as they are. r²SCAN+rVV10 in our DFT code (PAW, 480 eV, dipole correction) relaxed up to 6 Å on each side of the interface, and the same atoms of each slab alone, for up to three pairs of endings. The values are those of the pair with the highest work of separation less the cost of its two cuts, which is the potential's less what the bare slabs gain in DFT. Band edges are those of the unstrained bulk crystals in HSE06, plus any spin–orbit shift from r²SCAN in VASP, lined up by the atoms' potentials in each slab's middle, and followed to the interface along any field there.", "check_against_measurements": {"summary": "The barriers were compared with published measurements on 249 pairs, whatever face was measured and with a pair's two barriers related by its measured gap, and were 0.45 eV off for electrons and 0.53 for holes (root mean square), with the largest misses on wide gaps. Their differences between two substrates under one metal beat predicting none, though for electrons only narrowly without the gaps of over 5 eV, but those between two metals on one substrate didn't: they were 0.44 eV off against 0.38, though 70% of those measured at 0.2 eV or more had the right sign. The works were compared with those of 62 pairs, mostly from liquid drops on ceramics or glass and then raised by 28% (the median by which the solid metals' calculated surface energies exceed their liquids' measured surface tensions), and were 0.76 J/m² too high on average, most of all on nitrides, SiC and diamond, and their differences were worse than predicting none (1.04 against 0.54 J/m²). The dipole is unchecked. Where two metals' barriers were calculated to differ by 0.65 eV or more, the measured difference was typically a third of that, so a ranking of metals is the calculation's, and may not hold in real contacts. The 25 electron barriers that were calculated at 0.6 eV or less, with 1.5 eV or more for holes, were 0.5 eV too low on average. About a fifth of the library was added after this comparison: most of its magnets, ordered alloys and semimetals, every crystal of over 24 atoms, and those with Pr, Nd or a noble gas. Eleven electron barriers with those metals, seven of them Cr's, were then 0.77 eV off, or 0.43 without Cr on BN, which was 2.2 eV too low. Three more were stopped unfinished.", "properties": {"electron barrier": {"bar": "missed, with an error in a change of substrate of 0.63 eV, against a bar of 0.40 and 1.31 for predicting no change", "least_change_taken_as_resolved": "0.65 eV"}, "hole barrier": {"bar": "missed, with an error in a change of substrate of 0.80 eV, against a bar of 0.40 and 1.71 for predicting no change", "least_change_taken_as_resolved": "0.8 eV"}}, "failed": {"a barrier's change between two metals on one substrate": "an error of 0.44 eV, against a bar of 0.40 and 0.38 for predicting no change", "work of separation": "an error in a change of 1.04 J/m², against a bar of 0.45 and 0.54 for predicting no change"}}, "known_limit": "Against measurements of liquid metals on crystals with a gap, this method's works of separation did worse than predicting no change. They are those of ideal, clean faces, and can be many times the measured ones, above all on diamond, SiC and nitrides.", "warnings": ["Nothing tests how far the two crystals would react in time, or whether this interface could be grown. Other faces, endings or oxygen contents can give very different values."], "caution": "Some of these results are doubtful; see the notes after them.", "substrate": {"formula": "HfS2", "space_group": "P-3m1", "lattice_lengths_A": [3.63, 3.63, 5.885], "face": "(0001)", "cells_in_the_ending": 1, "outer_planes_before_relaxing": "S, Hf at 1.4 Å, S at 2.9 Å", "on_the_relaxed_bare_face": "each element's outermost atom lies at a depth of 0.0 Å for S and 1.4 Å for Hf", "hse06_gap_eV": 1.85, "r2scan_rvv10_gap_without_spin_orbit_coupling_eV": 1.33, "spin_orbit_coupling_included": true, "bare_ionisation_energy_eV": 6.81, "bare_electron_affinity_eV": 4.96}, "film": {"formula": "La", "space_group": "P6_3/mmc", "lattice_lengths_A": [3.75, 3.75, 11.956], "face": "(0001)", "cells_in_the_ending": 1, "outer_planes_before_relaxing": "La, La at 3.0 Å", "note": "The lattice lengths are the unstrained crystal's, and the bare levels the strained film's.", "bare_work_function_eV": 3.42}, "fit": "1 cell of La(0001) on 1 of HfS₂(0001), with [2-1-10] along [11-20], in 11.4 Å² and 16 atoms; the film is strained by −3.2% and −3.2% in the plane and +4.8% along its normal", "values": {"electron_barrier_eV": 0.21, "hole_barrier_eV": 1.63, "work_of_separation_J_per_m2": 2.31, "shortest_distance_across_A": 2.93, "interface_dipole_eV": -1.76}, "standard_errors": {"electron_barrier_eV": 0.2, "hole_barrier_eV": 0.2, "interface_dipole_eV": 0.2}, "definitions": {"electron_barrier_eV": "The substrate's conduction edge less the Fermi level.", "hole_barrier_eV": "The Fermi level less the substrate's valence edge.", "work_of_separation_J_per_m2": "The energy to part the interface into two relaxed slabs, with the film still strained.", "shortest_distance_across_A": "The shortest distance between an atom of the substrate and one of the film.", "interface_dipole_eV": "How far joining raises the film's levels against the substrate's, from where a common vacuum level puts them.", "standard_errors": "Rough allowances for tied endings, a field in a slab, charge in r²SCAN's bands or a semimetal's gap on the k-mesh. They aren't statistical, and leave out the method's own error."}, "search": ["the learned potential PET-MAD, with D3's dispersion, relaxed 32 placings, and has a work of separation of 2.22 J/m² for this one", "HfS₂ ends, before relaxing and in one cell of its face, in S, Hf at 1.4 Å, S at 2.9 Å", "La ends, before relaxing and in one cell of its face, in La, La at 3.0 Å"], "other_endings": [], "bonding": "shortest distance across 2.93 Å (La–S, the film's atom first); contacts within 1.17 times their covalent radii and 0.7 Å of both atoms' shortest: La–S 26.3 per nm² at 2.93–2.94 Å", "structure": {"cell_A": [[3.63, 0.0, 0.0], [-1.815, 3.144, 0.0], [0.0, 0.0, 44.8]], "symbols": "S Hf S S Hf S S Hf S S Hf S La La La La", "substrate_atoms": 12, "positions_from_the_learned_potential_A": [[1.81, 1.04, 6.69], [1.81, 3.13, 8.12], [-0.0, 2.09, 9.56], [1.81, 1.05, 12.57], [0.0, 0.0, 14.0], [-0.0, 2.1, 15.44], [1.81, 1.05, 18.45], [0.0, 0.0, 19.89], [-0.0, 2.1, 21.32], [1.8, 1.07, 24.25], [3.61, 0.02, 25.66], [-0.03, 2.11, 27.17], [1.82, 2.55, 38.11], [1.82, 0.45, 35.17], [-0.65, 1.35, 32.08], [1.75, 1.05, 29.21]], "relaxed_positions_A": [[1.81, 1.04, 6.69], [1.81, 3.13, 8.12], [-0.0, 2.09, 9.56], [1.81, 1.05, 12.57], [0.0, 0.0, 14.0], [0.0, 2.1, 15.44], [1.81, 1.05, 18.45], [0.0, 0.0, 19.89], [0.0, 2.1, 21.32], [1.81, 1.01, 24.29], [3.62, -0.04, 25.7], [-0.01, 2.05, 27.23], [1.55, 3.02, 38.35], [1.55, 0.93, 35.41], [-0.19, 1.94, 32.37], [1.79, 1.0, 29.27]], "largest_force_eV_per_A": 0.065}, "notes_on_the_results": {"warnings": ["The Fermi level has reached r²SCAN's own conduction band, whose carriers hold it back, so the barriers are less sure. The edges are read just behind the relaxed atoms."]}, "run_times": ["structure search with the learned potential PET-MAD and D3 (16 atoms): 62 s on 16 vCPUs (AMD EPYC).", "r²SCAN+rVV10 potentials and edges of a bulk crystal in our DFT code (3 atoms): 5 s on 16 vCPUs (AMD EPYC).", "HSE06 band edges of a bulk crystal in our DFT code (3 atoms): 8 s on 16 vCPUs (AMD EPYC).", "r²SCAN+rVV10 relaxation of a slab in our DFT code (16 atoms): 298 s on 16 vCPUs (AMD EPYC).", "r²SCAN+rVV10 single point of a slab in our DFT code, 2 runs (4 to 16 atoms): 17 to 119 s each on 16 vCPUs (AMD EPYC).", "r²SCAN+rVV10 relaxation of a slab in our DFT code (12 atoms): 11 s on 16 vCPUs (AMD EPYC).", "r²SCAN+rVV10 single point of a slab in our DFT code (12 atoms): 9 s on 16 vCPUs (AMD EPYC).", "r²SCAN+rVV10 relaxation of a slab in our DFT code (4 atoms): 45 s on 16 vCPUs (AMD EPYC)."]}